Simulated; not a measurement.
{"formula": "AgTi2(AsO4)3", "space_group": "R-3c", "property": "orbital make-up of the electronic states", "method": {"name": "r²SCAN, with Löwdin's projections of the states", "program": "our DFT code", "known_error": "In our tests on 61 crystals, our DFT code and VASP agreed within 0.05 eV on a centre and 1 point on a share nine times in ten, but another choice of orbitals often changes a share by 10 to 60% of itself, and typically moves a centre by 0.1 eV, or by 0.3 for an early metal's d and 0.7 for a metal's p."}, "notes": ["Our DFT code projects the states on free atoms' orbitals, made orthogonal by Löwdin's method, and our own script averages over energy, so counts and shares are approximate.", "A shell's centre is the mean energy of the middle 80% of its filled states, over all its element's atoms, and its marks are the means around their 10% and 90% points. Its count includes its share of the bonds, so a formally empty shell has one too.", "What a shell has below the lowest energy that is counted, as in the 2s bands of N, O and F, is left out, so its count can be short.", "Energies are from the valence-band top, and states are counted down to −12 eV, or −17 for As 4s. A shell may have gaps between its marks, so its centre is a mean and needn't be a level. Weight in a distant band can pull a mark far out, and the centre too.", "The shares of the highest filled and the lowest empty state are means over any states that are degenerate with them. Those within 0.3 eV can differ, since a flatter band nearby can outweigh that state.", "The rest of the states lies in shells that aren't named, such as most elements' outer s, or in no orbital, as between the atoms. Most metals' empty p shells aren't projected on, so their neighbours' counts and shares take in part of that weight.", "The remaining notes are on the crystal's structure and ground state.", "r²SCAN puts Cu's and Ag's filled d levels too high, so such a compound's gap is typically 0.8 to 1.5 eV too narrow, and can close."], "values": {"filled_shells": {"Ag 4d": {"electrons_per_atom": 9.9, "centre_eV": -0.91, "lower_mark_eV": -2.6, "upper_mark_eV": -0.1}, "Ti 3d": {"electrons_per_atom": 1.9, "centre_eV": -4.53, "lower_mark_eV": -7.6, "upper_mark_eV": -2.5}, "As 4s": {"electrons_per_atom": 0.5, "centre_eV": -9.58, "lower_mark_eV": -9.9, "upper_mark_eV": -8.6}, "As 4p": {"electrons_per_atom": 1.1, "centre_eV": -5.79, "lower_mark_eV": -6.7, "upper_mark_eV": -3.0}, "O 2p": {"electrons_per_atom": 5.0, "centre_eV": -3.44, "lower_mark_eV": -6.9, "upper_mark_eV": -1.5}}, "shares_within_0.3_eV_of_the_valence_band_top_percent": {"Ag 4d": 69, "O 2p": 26, "Ti 3d": 1, "As 4p": 1, "the rest": 2}, "shares_within_0.3_eV_of_the_conduction_band_bottom_percent": {"Ti 3d": 79, "O 2p": 10, "As 4p": 4, "As 4s": 3, "the rest": 5}, "shares_of_the_highest_filled_state_percent": {"Ag 4d": 63, "O 2p": 34, "Ti 3d": 1, "the rest": 2}, "shares_of_the_lowest_empty_state_percent": {"Ti 3d": 76, "O 2p": 11, "As 4s": 6, "As 4p": 2, "the rest": 4}}, "structure": {"cell": {"a": 8.881, "c": 22.561}, "sites": [["Ag", "6b", 0, 0, 0], ["Ti", "12c", 0, 0, 0.1439], ["As", "18e", 0.2855, 0, 0.25], ["O", "36f", 0.0281, 0.1933, 0.1892], ["O", "36f", 0.0295, 0.1844, 0.9123]], "relaxed_in": "r²SCAN", "starting_structure": "a guess, made by putting other elements into another crystal's structure, and relaxing or resizing it with learned potentials"}, "ground_state": {"method": "r²SCAN", "program": "our DFT code", "energy_above_hull_meV_per_atom": 0, "magnetic_order": "none"}, "run_times": {"this_property": ["Our DFT code, r²SCAN single point with density of states (36 atoms, 4×4×4 k-mesh, 8×8×8 k-mesh for the density of states): 57 s on 16 vCPUs (AMD EPYC)."]}}